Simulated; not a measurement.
{"formula": "NiPTe", "space_group": "Pmn2_1", "property": "Bader charges", "method": {"name": "r²SCAN, with Bader's analysis of the density", "program": "our DFT code", "known_error": "In our tests on over 100 crystals, our DFT code's and VASP's mean charges of an element differed by 0.01 e in the median, and by about 0.3 e at most, in perchlorates, where our DFT code's match a calculation with all the electrons."}, "notes": ["A Bader charge is not an oxidation state: in a salt it's usually smaller, and in an alloy it also counts how the atoms share the space.", "Our own script averages the atoms' charges, and gives any maximum of the density on a bond between two like atoms of a non-metal or metalloid to those atoms.", "Electrons between the atoms, as in an electride, count as an atom's unless the density has a maximum there.", "The values leave out spin–orbit coupling."], "values": {"mean_charges_e": {"Ni": 0.17, "P": -0.26, "Te": 0.09}, "mean_basin_volumes_Å3": {"P": 18.4, "Ni": 11.7, "Te": 24.1}}, "structure": {"cell": {"a": 3.722, "b": 4.914, "c": 5.922}, "sites": [["P", "2a", 0, 0.0312, 0], ["Ni", "2a", 0, 0.2045, 0.3628], ["Te", "2a", 0, 0.454, 0.7423]], "relaxed_in": "r²SCAN", "starting_structure": "a guess, made by putting other elements into a known structure and scaling its cell"}, "ground_state": {"method": "r²SCAN", "program": "our DFT code", "energy_above_hull_meV_per_atom": 161, "magnetic_order": "none"}, "run_times": {"this_property": ["Our DFT code, r²SCAN single point with Bader charges (6 atoms, 756 k-points): 36 s on 4 vCPUs (AMD EPYC)."]}}